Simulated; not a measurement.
{"property": "nucleation of a metal on a surface: a small cluster, flat against heaped", "metal": "Sb", "atoms": 4, "substrate": "bare WC(0001), ending in W", "series": ["Sb clusters on bare WC(0001), ending in W, by the number of atoms", "Clusters of 4 atoms on bare WC(0001), ending in W, by the metal", "Clusters of 4 Sb atoms, by the substrate"], "slab": "The slab was cut from the bulk crystal, with 7 atomic layers, and W outermost on both sides. The lowest 3 are held at the bulk's places. Its cell has 84 atoms.", "method": "Plane-wave PAW DFT, with a dipole correction, a 3×3 k-mesh and 0.15 eV of Gaussian smearing, from which the energies are extrapolated to none. r²SCAN+rVV10 (cutoff 450 eV) chose the structures. RPBE (420 eV) and PBEsol (420 eV) relaxed those again wherever they give a value, with no wider search. All are on r²SCAN+rVV10's lattice. In the DFT code each final energy had a search for lower electronic states with collinear spins, which doesn't try every magnetic order. There is no spin–orbit, zero-point or thermal term, and no vibrations were calculated. The free atom is in each method's lowest state, which needn't be the real atom's.", "search": "The learned potentials PET-MAD-S v1.6.0 and PET-OMat-S v1.0.0 (with D3) and a third one relaxed 490 random, grown and altered starts, and any that split or came within 4.3 Å of its periodic image was dropped. r²SCAN+rVV10 at 450 eV on a 2×2 k-mesh shifted off Γ began to relax 12 of their low structures, and went on with 2, of which 1 had the full settings. A potential also chose some of the relaxations' steps, but every structure here ends on DFT's own forces (at most 0.06 eV/Å, or 0.08 in the other relaxed methods).", "definitions": "A cluster is heaped if an atom sits on top of others, or stands over 1.2 Å above one and clearly further from the slab, so an upright one counts. Any other is called flat, and can be tilted, puckered or even three-dimensional. Either may be a saddle. One under which a bond of the slab has parted counts apart, as reacted. Reactions, alloying and defects weren't searched for. But for their difference, the energies are of the lower of flat and heaped, and a positive binding is a gain.", "known_errors": "This method missed our own marks against measurements. In r²SCAN+rVV10, dimers' binding on metals had a median error of 47% (0.09 eV; always guessing the measured median gives 34%), too strong in 6 of 14, with the right sign in 10 of 11 changes over 0.1 eV. Lone atoms' binding, nearly all on metals, had a median error of 26% (0.53 eV; always guessing the measured median gives 15%), too strong in 21 of 26, with the right sign in 48 of 62 changes over 0.1 eV. Whether the flat cluster of six is the lower gave the observed wetting in 50 of 59 pairs, and wrongly said 'wets' in 9 and 'does not wet' in 0, while guessing that metals alone are wetted gets 50. No nitride, silica or passivated face was among these. A search of twice the effort from another seed, on 25 random pairs of this sort, ended over 0.1 eV lower for 8 of 129 structures and as much higher for 1 (by at most 1.2 eV, or 11% of that one's binding against free atoms). It found 6 forms that the first hadn't, and missed 3. With a denser mesh (and a metal one layer thicker) or a wider sheet, the binding per atom of 12 clusters of four against free atoms moved by at most 0.09 eV (2%). Heaped less flat moved by at most 0.11 eV (10% of its mean size), but for one case whose new search missed the lowest heap, by 2.0 eV.", "doubts": ["Some of these results are doubtful; see the notes after them."], "energies_eV": {"binding per atom, against lone adatoms": {"r²SCAN+rVV10": 0.06, "RPBE": 0.05, "PBEsol": 0.1}, "binding of the last atom, against a lone adatom": {"r²SCAN+rVV10": 0.07, "RPBE": 0.04, "PBEsol": 0.11}, "binding per atom, against free atoms": {"r²SCAN+rVV10": 4.69, "RPBE": 3.9, "PBEsol": 4.91}, "binding against two clusters, of 2 and 2 atoms": {"r²SCAN+rVV10": 0.38, "RPBE": 0.31, "PBEsol": 0.28}}, "agreement_on_the_sign": {"binding per atom, against lone adatoms": "all 3 methods agree"}, "forms_not_found": {"heaped": "Of the heaped structures that r²SCAN+rVV10 followed, 2 came too near its periodic image and 1 fell apart."}, "structures_in_r²SCAN+rVV10": {"surface_cell_ang": [[10.07, 0.0], [-5.04, 8.72]], "flat": {"shape": "planar", "raised_atoms": 0, "distances_between_neighbours_ang": [3.55, 3.56, 3.56], "each_atom's_nearest_in_the_slab_ang": ["W 2.74, W 2.74, W 2.89", "W 2.82, W 2.82, W 2.83", "W 2.74, W 2.74, W 2.89", "W 2.74, W 2.74, W 2.89"], "heights_over_the_clean_slab's_highest_atom_but_H_ang": [2.19, 2.32, 2.19, 2.19], "largest_move_of_a_slab_atom_but_H_ang": 0.06, "bader_charge_e": -1.12, "atoms'_Hirshfeld_moments_muB": [0.0, 0.0, 0.0, 0.0], "moment_of_the_cell_muB": 0.0, "work_function_eV": 5.01, "binding_within_the_cluster_lifted_off_and_frozen_eV": 2.27, "binding_of_that_frozen_cluster_to_the_slab_eV": 16.5, "distance_to_its_periodic_image_ang": 5.7, "atoms_from_its_middle_ang": ["Sb -1.78 -3.08 -0.03", "Sb 0.00 0.00 0.10", "Sb -1.78 3.08 -0.03", "Sb 3.55 0.00 -0.03"], "nearest_slab_atoms_ang": ["W 4.20 -1.51 -2.22", "W -3.41 2.88 -2.22", "W -0.79 -4.39 -2.22", "W -3.41 -2.88 -2.22", "W -0.79 4.39 -2.22", "W 4.20 1.51 -2.22", "W -0.82 -1.42 -2.20", "W -0.82 1.42 -2.20", "W 1.64 0.00 -2.20"]}}, "lone_adatom": {"binding_against_the_free_atom_eV": {"r²SCAN+rVV10": 4.64, "RPBE": 3.85, "PBEsol": 4.81}, "in_r²SCAN+rVV10": {"each_atom's_nearest_in_the_slab_ang": ["W 2.68, W 2.68"], "heights_over_the_clean_slab's_highest_atom_but_H_ang": [2.21], "largest_move_of_a_slab_atom_but_H_ang": 0.1, "bader_charge_e": -0.34, "atoms'_Hirshfeld_moments_muB": [0.0], "moment_of_the_cell_muB": 0.0, "work_function_eV": 5.03}}, "free_atom's_unpaired_electrons": {"r²SCAN+rVV10": 3.0, "RPBE": 3.0, "PBEsol": 3.0}, "clean_slab_in_r²SCAN+rVV10": {"work_function_eV": 5.18}, "other_runs": "Those of the lone adatom, the clean slab and the other references are in this pair's record of two atoms, and each smaller cluster's in its own.", "notes_on_the_results": {"doubts": ["With 4 Sb a learned potential gave a lower structure that came too near its periodic image, such as an endless chain, so a larger cell may hold a lower and longer shape."]}, "run_times": ["relaxations with a learned potential, and not DFT, 5 runs (88 atoms): 1 to 17 s each on one shared H100.", "search for a cluster's structures on the learned potential PET-MAD-S v1.6.0 (88 atoms): 1,053 s on 8 vCPUs (AMD EPYC).", "search for a cluster's structures on the learned potential PET-OMat-S v1.0.0 (88 atoms): 369 s on 8 vCPUs (AMD EPYC).", "r²SCAN+rVV10 points of a first look at a cluster, in the DFT code, 3 runs (88 atoms): 10 to 12 s each on one H100.", "r²SCAN+rVV10 points of a first look at a cluster (first steps chosen on PET-MAD-S v1.6.0, corrected to them), in the DFT code, 5 runs (88 atoms): 17 to 30 s each on one H100.", "r²SCAN+rVV10 points of a first look at a cluster (first steps chosen on PET-OMat-S v1.0.0, corrected to them), in the DFT code, 4 runs (88 atoms): 16 to 21 s each on one H100.", "r²SCAN+rVV10 points that relax a cluster (first steps chosen on PET-OMat-S v1.0.0, corrected to them), in the DFT code (88 atoms): 47 s on one H100.", "r²SCAN+rVV10 points that relax a cluster, with the search for lower states (first steps chosen on PET-OMat-S v1.0.0, corrected to them), in the DFT code (88 atoms): 38 s on one H100.", "RPBE points that relax a cluster, with the search for lower states (first steps chosen on PET-OMat-S v1.0.0, corrected to them), in the DFT code (88 atoms): 31 s on one H100.", "PBEsol points that relax a cluster, with the search for lower states (first steps chosen on PET-OMat-S v1.0.0, corrected to them), in the DFT code (88 atoms): 34 s on one H100.", "r²SCAN+rVV10 single points of a cluster lifted off its slab, with the search for lower states, in the DFT code (4 atoms): 12 s on one H100."]}